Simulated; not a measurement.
{"material": "R3m MoS₂(0001) on Cmc2₁ Mg₂PN₃(100)", "family": "junctions of semiconductors and insulators", "design": {"substrate": "Mg2PN3", "film": "MoS2 R3m", "fit": 1}, "method": "One abrupt interface between two stoichiometric slabs in vacuum, at 0 K, with the film strained to the substrate. Indices are on the axes of each space group's standard setting. Each crystal was relaxed beforehand in r²SCAN+rVV10 in VASP. The learned potential PET-MAD ranked its faces and endings, and with D3 chose the arrangement, and but for magnetic metals and some other magnets set the film's thinning and inner displacements and each slab's far face, which DFT holds as they are. r²SCAN+rVV10 in our DFT code (PAW, 480 eV, dipole correction) relaxed up to 6 Å on each side of the interface, and the same atoms of each slab alone, for up to three pairs of endings. The values are those of the pair with the highest work of separation less the cost of its two cuts, which is the potential's less what the bare slabs gain in DFT. Band edges are those of the unstrained bulk crystals in HSE06, plus any spin–orbit shift from r²SCAN in VASP, lined up by the atoms' potentials in each slab's middle, and followed to the interface along any field there.", "check_against_measurements": {"summary": "The valence offsets were compared with published measurements on 103 pairs, whatever face was measured, and the conduction offsets on 40, many of them derived from measured gaps. They were 0.91 and 0.93 eV off (root mean square). Half of the valence offsets were within 0.38 eV, but 19 missed by over 1 eV, and the worst by 3.9 eV. Sorted afterwards, those with a face that is said to be made neutral by a partly filled plane, or with a warning of a field, did no better than predicting no change, and those with a gap of over 6 eV were about 1.2 eV off. The work and the dipole are unchecked. About a fifth of the library was added after this comparison: most of its magnets, ordered alloys and semimetals, every crystal of over 24 atoms, and those with Pr, Nd or a noble gas.", "properties": {"valence offset": {"bar": "missed, with a mean error in a change of 0.92 eV, against a bar of 0.35 and 1.76 for predicting no change", "least_change_taken_as_resolved": "0.95 eV"}, "conduction offset": {"bar": "missed, with a mean error in a change of 0.70 eV, against a bar of 0.35 and 1.42 for predicting no change", "least_change_taken_as_resolved": "0.95 eV"}}}, "known_limit": "Our DFT code often warns that a k-mesh, which is shifted off Γ, lacks the crystal's symmetry. For 107 bulk crystals with that warning, the HSE06 gaps were within 0.1 eV of VASP's. Its effect on the slabs is untested.", "warnings": ["Nothing tests how far the two crystals would react in time, or whether this interface could be grown. Other faces, endings or oxygen contents can give very different values."], "substrate": {"formula": "Mg2PN3", "space_group": "Cmc2_1", "lattice_lengths_A": [9.699, 5.637, 4.687], "face": "(100)", "cells_in_the_ending": 1, "outer_planes_before_relaxing": "Mg₂N₂, P₂N₂ at 1.6 Å, Mg₂N₂ at 3.1 Å", "on_the_relaxed_bare_face": "each element's outermost atom lies at a depth of 0.0 Å for Mg, 0.1 Å for N and 1.5 Å for P", "hse06_gap_eV": 5.15, "r2scan_rvv10_gap_without_spin_orbit_coupling_eV": 4.32, "spin_orbit_coupling_included": false, "bare_ionisation_energy_eV": 4.45, "bare_electron_affinity_eV": -0.7}, "film": {"formula": "MoS2", "space_group": "R3m", "lattice_lengths_A": [3.178, 3.178, 18.608], "face": "(0001)", "cells_in_the_ending": 1, "outer_planes_before_relaxing": "S, Mo at 1.6 Å", "on_the_relaxed_bare_face": "each element's outermost atom lies at a depth of 0.0 Å for S and 1.6 Å for Mo", "note": "The lattice lengths are the unstrained crystal's, and the bare levels the strained film's.", "hse06_gap_eV": 1.41, "r2scan_rvv10_gap_without_spin_orbit_coupling_eV": 1.02, "spin_orbit_coupling_included": true, "bare_ionisation_energy_eV": 5.75, "bare_electron_affinity_eV": 4.34}, "fit": "6 cells of MoS₂(0001) on 2 of Mg₂PN₃(100), with [10-10] along [010], in 52.8 Å² and 168 atoms; the film is strained by +2.4% and −1.7% in the plane and +0.3% along its normal", "values": {"valence_offset_eV": -0.46, "conduction_offset_eV": -4.2, "work_of_separation_J_per_m2": 0.48, "shortest_distance_across_A": 2.77, "interface_dipole_eV": 0.85, "alignment": "staggered (type II), with the lower conduction edge in MoS₂ and the higher valence edge in Mg₂PN₃"}, "standard_errors": {}, "definitions": {"valence_offset_eV": "The film's valence edge less the substrate's.", "conduction_offset_eV": "The film's conduction edge less the substrate's.", "work_of_separation_J_per_m2": "The energy to part the interface into two relaxed slabs, with the film still strained.", "shortest_distance_across_A": "The shortest distance between an atom of the substrate and one of the film.", "interface_dipole_eV": "How far joining raises the film's levels against the substrate's, from where a common vacuum level puts them."}, "search": ["the learned potential PET-MAD, with D3's dispersion, relaxed 32 placings, and has a work of separation of 0.67 J/m² for this one", "Mg₂PN₃ ends, before relaxing and in one cell of its face, in Mg₂N₂, P₂N₂ at 1.6 Å, Mg₂N₂ at 3.1 Å", "MoS₂ ends, before relaxing and in one cell of its face, in S, Mo at 1.6 Å"], "other_endings": [], "bonding": "shortest distance across 2.77 Å (S–Mg, the film's atom first); contacts within 1.17 times their covalent radii and 0.7 Å of both atoms' shortest: S–Mg 3.8 per nm² at 2.77–2.86 Å", "structure": {"cell_A": [[0.0, 5.637, 0.0], [-9.373, 0.0, 0.0], [0.0, 0.0, 56.0]], "symbols": "Mg Mg N N P P N N N N Mg Mg Mg Mg N N P P N N N N Mg Mg Mg Mg N N P P N N N N Mg Mg Mg Mg N N P P N N N N Mg Mg Mg Mg N N P P N N N N Mg Mg Mg Mg N N P P N N N N Mg Mg Mg Mg N N P P N N N N Mg Mg Mg Mg N N P P N N N N Mg Mg S Mo S S Mo S S Mo S S Mo S S Mo S S Mo S S Mo S S Mo S S Mo S S Mo S S Mo S S Mo S S Mo S S Mo S S Mo S S Mo S S Mo S S Mo S S Mo S S Mo S S Mo S S Mo S S Mo S S Mo S", "substrate_atoms": 96, "positions_from_the_learned_potential_A": [[-2.31, 1.9, 7.01], [-9.34, 3.74, 7.01], [-0.22, 1.73, 7.12], [-2.56, 3.91, 7.12], [-2.24, 4.71, 8.48], [-4.58, 0.93, 8.48], [-0.57, 5.02, 8.51], [-2.92, 0.61, 8.51], [-2.58, 3.92, 9.87], [-0.23, 1.71, 9.87], [-0.01, 3.76, 10.1], [-2.35, 1.88, 10.1], [-2.35, 4.7, 11.77], [-0.01, 0.94, 11.77], [-0.24, 4.53, 12.0], [-2.58, 1.11, 12.0], [-2.24, 1.91, 13.36], [-4.59, 3.73, 13.36], [-0.58, 2.2, 13.36], [-2.92, 3.44, 13.36], [-2.58, 1.11, 14.72], [-0.24, 4.53, 14.72], [-0.01, 0.94, 14.94], [-2.35, 4.7, 14.94], [-2.35, 1.88, 16.62], [-0.01, 3.75, 16.62], [-0.24, 1.71, 16.85], [-2.58, 3.93, 16.85], [-2.24, 4.72, 18.21], [-4.59, 0.91, 18.21], [-0.58, 5.02, 18.21], [-2.92, 0.62, 18.21], [-2.58, 3.93, 19.57], [-0.24, 1.71, 19.57], [-0.02, 3.76, 19.81], [-2.36, 1.88, 19.82], [-2.4, 4.7, 21.52], [-9.34, 0.93, 21.49], [-0.27, 4.55, 21.67], [-2.64, 1.12, 21.68], [-2.26, 1.88, 23.06], [-4.62, 3.75, 23.12], [-0.6, 2.21, 23.01], [-2.95, 3.42, 23.12], [-2.51, 1.03, 24.4], [-0.22, 4.54, 24.41], [-0.11, 0.96, 24.63], [-2.29, 4.63, 24.69], [-6.99, 1.9, 7.01], [-4.65, 3.74, 7.01], [-4.9, 1.73, 7.12], [-7.24, 3.91, 7.12], [-6.93, 4.71, 8.48], [-9.27, 0.93, 8.48], [-5.26, 5.02, 8.51], [-7.6, 0.61, 8.51], [-7.26, 3.92, 9.87], [-4.92, 1.71, 9.87], [-4.7, 3.76, 10.1], [-7.04, 1.88, 10.1], [-7.04, 4.7, 11.77], [-4.69, 0.94, 11.77], [-4.92, 4.53, 12.0], [-7.27, 1.11, 12.0], [-6.93, 1.91, 13.36], [-9.27, 3.73, 13.36], [-5.27, 2.2, 13.36], [-7.61, 3.44, 13.36], [-7.27, 1.11, 14.72], [-4.92, 4.53, 14.72], [-4.69, 0.94, 14.94], [-7.04, 4.7, 14.94], [-7.04, 1.88, 16.62], [-4.69, 3.75, 16.62], [-4.92, 1.71, 16.85], [-7.27, 3.93, 16.85], [-6.93, 4.72, 18.21], [-9.27, 0.91, 18.21], [-5.27, 5.02, 18.21], [-7.61, 0.62, 18.21], [-7.27, 3.93, 19.57], [-4.92, 1.71, 19.57], [-4.69, 3.75, 19.81], [-7.03, 1.88, 19.8], [-7.02, 4.69, 21.49], [-4.75, 0.94, 21.52], [-4.91, 4.5, 21.69], [-7.22, 1.1, 21.67], [-6.97, 1.88, 23.1], [-9.29, 3.75, 23.06], [-5.29, 2.19, 23.14], [-7.63, 3.43, 23.02], [-7.4, 1.09, 24.4], [-5.0, 4.6, 24.42], [-4.6, 0.94, 24.68], [-7.14, 4.71, 24.64], [-5.13, 3.83, 48.99], [-5.13, 0.06, 47.44], [-5.13, 3.83, 45.89], [-3.56, 2.85, 42.85], [-3.56, 4.72, 41.3], [-3.56, 2.85, 39.75], [-3.56, 4.73, 36.63], [-5.13, 3.78, 35.08], [-3.56, 4.73, 33.53], [-5.11, 3.76, 30.55], [-5.13, 5.63, 29.01], [-5.14, 3.77, 27.46], [-8.25, 3.83, 48.99], [-8.26, 0.06, 47.44], [-8.25, 3.83, 45.89], [-6.69, 2.85, 42.85], [-6.69, 4.72, 41.3], [-6.69, 2.85, 39.75], [-6.69, 4.73, 36.63], [-8.25, 3.78, 35.08], [-6.69, 4.73, 33.53], [-8.27, 3.78, 30.5], [-8.23, 0.0, 28.95], [-8.19, 3.78, 27.39], [-6.69, 1.01, 48.99], [-6.69, 2.88, 47.44], [-6.69, 1.01, 45.89], [-5.13, 0.03, 42.85], [-5.13, 1.9, 41.3], [-5.13, 0.03, 39.75], [-5.13, 1.91, 36.63], [-6.69, 0.96, 35.08], [-5.13, 1.91, 33.53], [-6.7, 0.94, 30.55], [-6.68, 2.82, 28.99], [-6.65, 0.95, 27.45], [-2.01, 3.83, 48.99], [-2.01, 0.06, 47.44], [-2.01, 3.83, 45.89], [-0.44, 2.85, 42.85], [-0.44, 4.72, 41.3], [-0.44, 2.85, 39.75], [-0.44, 4.73, 36.63], [-2.0, 3.78, 35.08], [-0.44, 4.73, 33.53], [-1.98, 3.79, 30.48], [-2.0, 0.01, 28.92], [-2.03, 3.78, 27.37], [-0.44, 1.01, 48.99], [-0.44, 2.88, 47.44], [-0.44, 1.01, 45.89], [-8.25, 0.03, 42.85], [-8.25, 1.9, 41.3], [-8.25, 0.03, 39.75], [-8.25, 1.91, 36.63], [-0.44, 0.96, 35.08], [-8.25, 1.91, 33.53], [-0.44, 0.98, 30.47], [-0.43, 2.84, 28.91], [-0.41, 0.96, 27.38], [-3.57, 1.01, 48.99], [-3.57, 2.88, 47.44], [-3.57, 1.01, 45.89], [-2.0, 0.03, 42.85], [-2.0, 1.9, 41.3], [-2.0, 0.03, 39.75], [-2.0, 1.91, 36.63], [-3.56, 0.96, 35.08], [-2.0, 1.91, 33.53], [-3.54, 0.96, 30.52], [-3.57, 2.83, 28.96], [-3.62, 0.96, 27.42]], "relaxed_positions_A": [[-2.31, 1.9, 7.01], [-9.34, 3.74, 7.01], [-0.22, 1.73, 7.12], [-2.56, 3.91, 7.12], [-2.24, 4.71, 8.48], [-4.58, 0.93, 8.48], [-0.57, 5.02, 8.51], [-2.92, 0.61, 8.51], [-2.58, 3.92, 9.87], [-0.23, 1.71, 9.87], [-0.01, 3.76, 10.1], [-2.35, 1.88, 10.1], [-2.35, 4.7, 11.77], [-0.01, 0.94, 11.77], [-0.24, 4.53, 12.0], [-2.58, 1.11, 12.0], [-2.24, 1.91, 13.36], [-4.59, 3.73, 13.36], [-0.58, 2.2, 13.36], [-2.92, 3.44, 13.36], [-2.58, 1.11, 14.72], [-0.24, 4.53, 14.72], [-0.01, 0.94, 14.94], [-2.35, 4.7, 14.94], [-2.35, 1.88, 16.62], [-0.01, 3.75, 16.62], [-0.24, 1.71, 16.85], [-2.58, 3.93, 16.85], [-2.24, 4.72, 18.21], [-4.59, 0.91, 18.21], [-0.58, 5.02, 18.21], [-2.92, 0.62, 18.21], [-2.58, 3.93, 19.57], [-0.24, 1.71, 19.57], [-0.02, 3.76, 19.8], [-2.36, 1.88, 19.8], [-2.39, 4.7, 21.49], [-9.35, 0.94, 21.47], [-0.26, 4.55, 21.7], [-2.62, 1.13, 21.7], [-2.24, 1.9, 23.07], [-4.6, 3.74, 23.11], [-0.58, 2.21, 23.03], [-2.93, 3.43, 23.13], [-2.5, 1.06, 24.44], [-0.19, 4.54, 24.44], [-0.08, 0.95, 24.62], [-2.26, 4.66, 24.65], [-6.99, 1.9, 7.01], [-4.65, 3.74, 7.01], [-4.9, 1.73, 7.12], [-7.24, 3.91, 7.12], [-6.93, 4.71, 8.48], [-9.27, 0.93, 8.48], [-5.26, 5.02, 8.51], [-7.6, 0.61, 8.51], [-7.26, 3.92, 9.87], [-4.92, 1.71, 9.87], [-4.7, 3.76, 10.1], [-7.04, 1.88, 10.1], [-7.04, 4.7, 11.77], [-4.69, 0.94, 11.77], [-4.92, 4.53, 12.0], [-7.27, 1.11, 12.0], [-6.93, 1.91, 13.36], [-9.27, 3.73, 13.36], [-5.27, 2.2, 13.36], [-7.61, 3.44, 13.36], [-7.27, 1.11, 14.72], [-4.92, 4.53, 14.72], [-4.69, 0.94, 14.94], [-7.04, 4.7, 14.94], [-7.04, 1.88, 16.62], [-4.69, 3.75, 16.62], [-4.92, 1.71, 16.85], [-7.27, 3.93, 16.85], [-6.93, 4.72, 18.21], [-9.27, 0.91, 18.21], [-5.27, 5.02, 18.21], [-7.61, 0.62, 18.21], [-7.27, 3.93, 19.57], [-4.92, 1.71, 19.57], [-4.69, 3.75, 19.79], [-7.04, 1.88, 19.79], [-7.02, 4.69, 21.47], [-4.74, 0.95, 21.5], [-4.9, 4.5, 21.71], [-7.22, 1.11, 21.7], [-6.95, 1.9, 23.1], [-9.27, 3.75, 23.07], [-5.27, 2.2, 23.14], [-7.61, 3.44, 23.04], [-7.37, 1.11, 24.44], [-4.97, 4.59, 24.44], [-4.58, 0.93, 24.63], [-7.1, 4.73, 24.59], [-5.13, 3.86, 49.04], [-5.13, 0.09, 47.49], [-5.13, 3.86, 45.93], [-3.56, 2.88, 42.9], [-3.56, 4.75, 41.35], [-3.56, 2.88, 39.8], [-3.56, 4.76, 36.68], [-5.12, 3.81, 35.13], [-3.56, 4.76, 33.58], [-5.12, 3.74, 30.54], [-5.13, 5.61, 28.99], [-5.14, 3.75, 27.43], [-8.25, 3.86, 49.04], [-8.25, 0.09, 47.49], [-8.25, 3.86, 45.93], [-6.69, 2.88, 42.9], [-6.69, 4.75, 41.35], [-6.69, 2.88, 39.8], [-6.69, 4.76, 36.68], [-8.25, 3.81, 35.13], [-6.69, 4.76, 33.58], [-8.27, 3.76, 30.49], [-8.24, -0.01, 28.94], [-8.2, 3.76, 27.37], [-6.69, 1.04, 49.04], [-6.69, 2.91, 47.49], [-6.69, 1.04, 45.93], [-5.12, 0.06, 42.9], [-5.12, 1.93, 41.35], [-5.12, 0.06, 39.8], [-5.12, 1.94, 36.68], [-6.69, 0.99, 35.13], [-5.12, 1.94, 33.58], [-6.7, 0.93, 30.53], [-6.68, 2.8, 28.98], [-6.66, 0.94, 27.42], [-2.0, 3.86, 49.04], [-2.0, 0.09, 47.49], [-2.0, 3.86, 45.93], [-0.44, 2.88, 42.9], [-0.44, 4.75, 41.35], [-0.44, 2.88, 39.8], [-0.44, 4.76, 36.68], [-2.0, 3.81, 35.13], [-0.44, 4.76, 33.58], [-1.99, 3.77, 30.46], [-2.01, -0.0, 28.91], [-2.03, 3.76, 27.35], [-0.44, 1.04, 49.04], [-0.44, 2.91, 47.49], [-0.44, 1.04, 45.93], [-8.25, 0.06, 42.9], [-8.25, 1.93, 41.35], [-8.25, 0.06, 39.8], [-8.25, 1.94, 36.68], [-0.44, 0.99, 35.13], [-8.25, 1.94, 33.58], [-0.45, 0.96, 30.46], [-0.43, 2.82, 28.9], [-0.42, 0.95, 27.36], [-3.57, 1.04, 49.04], [-3.57, 2.91, 47.49], [-3.57, 1.04, 45.93], [-2.0, 0.06, 42.9], [-2.0, 1.93, 41.35], [-2.0, 0.06, 39.8], [-2.0, 1.94, 36.68], [-3.56, 0.99, 35.13], [-2.0, 1.94, 33.58], [-3.54, 0.94, 30.5], [-3.57, 2.81, 28.95], [-3.61, 0.94, 27.4]], "largest_force_eV_per_A": 0.012}, "run_times": ["structure search with the learned potential PET-MAD and D3 (168 atoms): 375 s on 16 vCPUs (AMD EPYC).", "r²SCAN+rVV10 potentials and edges of a bulk crystal in our DFT code, 2 runs (3 to 12 atoms): 9 to 14 s each on 16 vCPUs (AMD EPYC, Intel Xeon).", "HSE06 band edges of a bulk crystal in our DFT code, 2 runs (3 to 12 atoms): 14 to 17 s each on 16 vCPUs (AMD EPYC).", "r²SCAN+rVV10 relaxation of a slab in our DFT code, 3 runs (72 to 168 atoms): 49 to 776 s each on 16 vCPUs (AMD EPYC, Intel Xeon).", "r²SCAN+rVV10 single point of a slab in our DFT code, 3 runs (72 to 168 atoms): 20 to 111 s each on 16 vCPUs (AMD EPYC)."]}